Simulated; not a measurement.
{"material": "amorphous Ge₃₂Si₁₆Sb₇Te₂₃.₄Se₂₁.₆", "family": "chalcogenide glasses", "design": {"Ge": 32, "As": 0, "Sb": 7, "Si": 16, "Ga": 0, "chalcogens": {"Te": 52, "Se": 48}}, "nominal_atomic_percent": {"Ge": 32, "Si": 16, "Sb": 7, "Te": 23.4, "Se": 21.6}, "method": "One small cell of this glass, which a learned potential quenched from the melt. r²SCAN-D3 in the DFT code relaxed the atoms without spin, in a cell whose volume the potential had set, and HSE06 was run on the result. A gap lies between a cell's highest filled and lowest empty levels at Γ. The gap without tail states leaves about four orbitals per hundred atoms out of each band. The formation energy is from the elements' crystals, with no correction. The quench is many orders of magnitude faster than any real melt's, and the glass has no hydrogen or pores, so a deposited film may be denser or lighter. This composition may crystallise or unmix when it is really melted. In tests r²SCAN-D3 lowered the potential's resting cells by 20 to 75 meV/atom, so the potential's structures are approximate.", "check_against_measurements": "None of these values has been checked against measurements.", "atoms_in_the_cell": {"Ge": 26, "Sb": 6, "Se": 18, "Si": 13, "Te": 19}, "shows_crystalline_order": false, "formation_energy_ev_per_atom": -0.02, "r2scan_gap_ev": 0.567, "r2scan_gap_without_tail_states_ev": 1.22, "hse06_gap_ev": 0.828, "hse06_gap_without_tail_states_ev": 1.558, "relaxation": {"converged": true, "steps": 13, "energy_change_ev": -2.238, "largest_force_left_ev_per_angstrom": 0.048}, "structure_from_the_learned_potential": {"cubic_cell_side_angstrom": 13.527, "positions_angstrom": {"Ge": [[0.452, 6.077, 5.333], [2.141, 6.019, 7.121], [11.68, 7.019, 5.056], [3.457, 0.561, 4.346], [1.749, 4.394, 10.858], [6.28, 12.536, 8.358], [13.069, 2.062, 1.167], [6.053, 5.23, 6.739], [2.099, 10.899, 13.056], [5.132, 2.815, 12.787], [1.911, 3.711, 3.415], [1.698, 0.096, 6.051], [13.484, 3.667, 4.915], [2.918, 3.617, 7.11], [7.683, 0.889, 4.922], [9.195, 5.915, 3.143], [6.43, 9.506, 1.907], [6.365, 12.006, 2.351], [1.15, 8.871, 10.151], [2.999, 0.441, 1.941], [8.595, 6.22, 0.651], [1.478, 12.049, 1.617], [11.927, 3.412, 2.951], [8.016, 6.441, 9.583], [8.381, 8.887, 9.674], [11.064, 9.782, 11.801]], "Sb": [[5.478, 5.591, 9.519], [10.104, 4.946, 10.422], [12.513, 12.937, 1.51], [3.001, 11.236, 6.841], [4.134, 3.119, 4.692], [10.27, 3.94, 7.569]], "Se": [[4.247, 8.858, 2.538], [8.721, 12.553, 2.623], [13.106, 13.16, 4.955], [5.217, 6.966, 12.741], [1.711, 10.511, 3.483], [3.111, 3.929, 0.037], [10.761, 12.188, 11.245], [10.231, 10.645, 5.629], [7.688, 8.958, 3.865], [9.955, 1.862, 13.121], [3.802, 12.315, 8.998], [0.785, 2.38, 6.884], [4.484, 10.711, 12.705], [6.589, 2.623, 6.679], [1.679, 8.465, 12.875], [7.283, 4.19, 13.352], [11.009, 9.698, 2.258], [3.601, 8.562, 9.786]], "Si": [[12.529, 13.001, 12.367], [8.389, 2.199, 8.026], [4.214, 7.082, 3.98], [7.099, 8.063, 0.046], [7.461, 1.996, 10.182], [1.882, 2.486, 1.377], [8.699, 3.219, 11.781], [9.302, 10.54, 3.548], [3.833, 8.643, 12.029], [13.502, 10.924, 4.865], [5.433, 3.161, 10.388], [11.789, 9.418, 4.418], [12.179, 1.806, 12.507]], "Te": [[5.529, 12.505, 4.904], [6.055, 5.428, 3.644], [4.044, 7.789, 6.415], [10.82, 6.368, 12.803], [9.122, 0.006, 7.061], [8.639, 6.186, 6.95], [1.118, 12.379, 11.125], [1.923, 6.37, 3.056], [0.489, 6.341, 9.155], [6.858, 9.924, 7.88], [5.319, 0.414, 0.708], [7.067, 13.167, 10.864], [0.418, 10.144, 7.257], [11.944, 6.06, 2.512], [9.398, 3.258, 3.48], [12.926, 3.007, 10.489], [10.907, 9.087, 9.202], [8.145, 9.867, 12.131], [3.232, 2.32, 9.486]]}}, "structure_relaxed_by_dft": {"cubic_cell_side_angstrom": 13.527, "positions_angstrom": {"Ge": [[0.5, 6.038, 5.2], [2.288, 5.879, 6.832], [11.734, 6.889, 5.448], [3.556, 0.652, 4.34], [1.431, 4.582, 10.791], [6.257, 12.595, 8.368], [13.177, 2.109, 1.13], [5.924, 5.11, 6.786], [2.15, 10.935, 13.353], [5.255, 2.736, 12.669], [2.195, 3.597, 3.351], [1.647, 0.079, 5.858], [0.135, 3.605, 4.724], [3.002, 3.477, 6.933], [7.648, 0.934, 4.932], [8.842, 5.53, 3.306], [6.386, 9.432, 1.928], [6.312, 11.858, 2.546], [0.797, 8.782, 10.011], [3.134, 0.34, 1.953], [8.599, 6.143, 0.75], [1.452, 12.002, 1.952], [11.931, 3.425, 2.896], [7.998, 6.351, 9.67], [8.348, 8.787, 9.945], [11.349, 9.596, 11.831]], "Sb": [[5.41, 5.881, 9.419], [10.4, 5.108, 10.14], [12.503, 13.013, 1.658], [2.853, 11.552, 7.257], [4.475, 3.162, 4.642], [10.134, 4.136, 7.168]], "Se": [[4.131, 8.907, 2.395], [8.681, 12.308, 2.874], [12.91, 13.109, 5.132], [5.325, 7.224, 12.44], [1.787, 10.578, 3.945], [2.959, 3.641, 13.155], [11.02, 12.035, 11.247], [10.01, 10.232, 5.901], [7.616, 8.723, 3.861], [9.956, 1.858, 12.836], [3.875, 12.775, 9.207], [0.79, 2.295, 6.736], [4.494, 10.858, 12.786], [6.419, 2.306, 6.83], [1.741, 8.573, 12.954], [7.388, 4.497, 12.816], [11.11, 9.6, 2.551], [3.256, 8.921, 9.71]], "Si": [[12.56, 13.022, 12.53], [8.463, 2.296, 7.875], [4.197, 6.958, 3.553], [7.159, 8.078, 0.062], [7.507, 2.219, 10.02], [2.049, 2.386, 1.304], [8.94, 3.391, 11.483], [9.268, 10.279, 3.754], [3.8, 8.874, 11.917], [13.428, 10.876, 5.246], [5.51, 3.477, 10.288], [11.805, 9.263, 4.765], [12.215, 1.815, 12.451]], "Te": [[5.424, 12.434, 5.049], [5.82, 5.36, 2.646], [4.162, 7.581, 6.075], [10.774, 6.301, 12.91], [9.387, 0.17, 6.868], [8.411, 6.369, 6.966], [1.358, 12.654, 11.606], [1.826, 6.172, 2.803], [0.498, 6.311, 8.682], [6.414, 9.822, 8.677], [5.589, 0.343, 1.003], [7.084, 13.418, 10.807], [0.202, 10.697, 7.855], [11.682, 6.099, 2.761], [9.43, 2.81, 3.006], [12.905, 2.854, 10.27], [10.851, 8.922, 9.242], [8.451, 9.897, 12.37], [3.167, 2.714, 9.491]]}}, "run_times": ["a learned potential's quench at 0.5 K/ps in LAMMPS, 4 melts to a run, 4 runs (400 to 401 atoms): 4,543 to 8,467 s each on 4 vCPUs (AMD EPYC, Intel Xeon).", "a learned potential's quench of 6 small cells in LAMMPS (81 atoms): 221 s on 4 vCPUs (AMD EPYC).", "r²SCAN-D3 relaxation, 6 runs (79 to 82 atoms): 106 to 264 s each on 16 vCPUs (AMD EPYC).", "r²SCAN-D3 single point, 6 runs (79 to 82 atoms): 8 to 25 s each on 16 vCPUs (AMD EPYC, Intel Xeon).", "HSE06 single point, 6 runs (79 to 82 atoms): 44 to 59 s each on 16 vCPUs (AMD EPYC, Intel Xeon)."]}